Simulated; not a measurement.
{"property": "wetting of a surface by a metal: the energies of its first pseudomorphic layers", "metal": "Ir", "substrate": "Cu(100)", "series": ["Whole layers on Cu(100), by the metal", "Whole layers of Ir, by the substrate"], "slab": "The slab was cut from the bulk crystal, and its lowest 2 atoms are held. Its cell has 9 atoms.", "method": "Plane-wave PAW DFT, with a dipole correction, a 19×19 k-mesh and 0.15 eV of Gaussian smearing, from which the energies are extrapolated to none. r²SCAN+rVV10 (cutoff 570 eV) chose the structures. PBEsol (420 eV), rev-vdW-DF2 (420 eV) and RPBE (420 eV) relaxed those again wherever they give a value, with no wider search. Each of these has its own lattice constant. In the DFT code each final energy had a search for lower electronic states with collinear spins, which doesn't try every magnetic order. There is no spin–orbit, zero-point or thermal term, and no vibrations were calculated. The free atom is in each method's lowest state, which needn't be the real atom's.", "search": "Each layer has one atom in the face's smallest cell. It was relaxed from each deep hollow of the best stack so far. Each method then relaxed the best again from a shifted start with no symmetry, while the other places may be saddles. The buried layer began as the first, with its atom and the substrate's top one swapped. The face's smallest cell allows nothing with a longer period, such as a slightly denser or looser layer, a dislocation, a ripple, or an alloy or antiferromagnetic order within a layer, any of which could lie lower. The clean face is unreconstructed too, which favours wetting where the real one reconstructs.", "definitions": "A layer's energy is the best stack's with it less the best without it, for each atom, over the unstrained bulk metal. If the first is negative, a whole layer is lower than large islands on this bare surface, so the metal wets it in equilibrium. If it's positive, this pseudomorphic layer alone doesn't wet.", "known_errors": "This method missed our own mark against measurements. In r²SCAN+rVV10 the first layer's sign gave the observed growth in 29 of 35 pairs, and wrongly said 'wets' in 1 and 'does not wet' in 5, while guessing that metals alone are wetted gets 29. Most of the latter misses are cobalt's. Real growth needn't be in equilibrium, and no nitride or carbide was among those pairs. On twelve of their own faces, metals' layers, which should be zero, were within 0.04 eV of it (about 1% of their cohesive energies). The smallest cell can hold a layer that isn't stable. Growing a stack layer by layer can miss a lower one. ", "layers'_energies_over_the_bulk_metal_eV": {"layer 1": {"r²SCAN+rVV10": 0.81, "PBEsol": 0.81, "rev-vdW-DF2": 0.8, "RPBE": 0.76}, "layer 2": {"r²SCAN+rVV10": 0.48, "PBEsol": 0.41, "rev-vdW-DF2": 0.36, "RPBE": 0.22}, "layer 3": {"r²SCAN+rVV10": 0.37, "PBEsol": 0.33, "rev-vdW-DF2": 0.27, "RPBE": 0.18}}, "agreement_on_the_sign": {"layer 1": "all 4 methods agree", "layer 2": "all 4 methods agree", "layer 3": "all 4 methods agree"}, "first_layer's_change_of_the_surface_energy_J_per_m2": {"r²SCAN+rVV10": 2.04, "PBEsol": 2.05, "rev-vdW-DF2": 1.97, "RPBE": 1.8}, "first_layer's_binding_against_free_atoms_eV": {"r²SCAN+rVV10": 6.77, "PBEsol": 7.56, "rev-vdW-DF2": 6.91, "RPBE": 5.77}, "first_layer_buried_under_the_substrate's_top_layer_over_lying_on_it_eV": {"r²SCAN+rVV10": -0.17, "PBEsol": -0.19, "rev-vdW-DF2": -0.21, "RPBE": -0.23}, "free_atom's_unpaired_electrons": {"r²SCAN+rVV10": 3.0, "PBEsol": 3.0, "rev-vdW-DF2": 3.0, "RPBE": 3.0}, "bulk_metal_cohesive_energy_eV": {"r²SCAN+rVV10": 7.58, "PBEsol": 8.38, "rev-vdW-DF2": 7.71, "RPBE": 6.53}, "in_r²SCAN+rVV10": {"surface_cell_ang": [[2.518, 0.0], [0.0, 2.518]], "bulk_metal": "fcc, with a = 3.834 Å", "principal_strains_of_the_layers_percent": {"against its own fcc (100)": [-7.1, -7.1]}, "clean_slab": {"work_function_eV": 4.64}, "with 1 layer": {"neighbours_beneath_from_the_first_layer_up": ["4 Cu at 2.65 Å, and straight above Cu at a depth of 3.77 Å"], "bader_charges_from_the_first_layer_up_e": [-0.19], "Hirshfeld_moments_from_the_first_layer_up_muB": [0.0], "top_layer's_d_band_centre_within_-10_to_8_eV_of_the_Fermi_level_eV": -2.27, "work_function_eV": 5.81, "atoms_ang": ["Cu 0.000 0.000 2.000", "Cu 1.259 1.259 3.780", "Cu 0.000 0.000 5.568", "Cu 1.259 1.259 7.354", "Cu 0.000 0.000 9.136", "Cu 1.259 1.259 10.918", "Cu 0.000 0.000 12.697", "Cu 1.259 1.259 14.477", "Cu 0.000 0.000 16.280", "Ir 1.259 1.259 18.247"]}, "with 2 layers": {"neighbours_beneath_from_the_first_layer_up": ["4 Cu at 2.67 Å, and straight above Cu at a depth of 3.77 Å", "4 Ir at 2.65 Å, and straight above Cu at a depth of 3.95 Å"], "bader_charges_from_the_first_layer_up_e": [-0.11, -0.03], "Hirshfeld_moments_from_the_first_layer_up_muB": [0.0, 0.0], "top_layer's_d_band_centre_within_-10_to_8_eV_of_the_Fermi_level_eV": -2.51, "work_function_eV": 6.08, "atoms_ang": ["Cu 0.000 0.000 2.000", "Cu 1.259 1.259 3.780", "Cu 0.000 0.000 5.570", "Cu 1.259 1.259 7.357", "Cu 0.000 0.000 9.141", "Cu 1.260 1.260 10.924", "Cu 0.001 0.001 12.706", "Cu 1.260 1.260 14.483", "Cu 0.001 0.001 16.270", "Ir 1.260 1.260 18.255", "Ir 2.519 2.519 20.218"]}, "with 3 layers": {"neighbours_beneath_from_the_first_layer_up": ["4 Cu at 2.66 Å, and straight above Cu at a depth of 3.76 Å", "4 Ir at 2.69 Å, and straight above Cu at a depth of 3.99 Å", "4 Ir at 2.69 Å, and straight above Ir at a depth of 4.03 Å"], "bader_charges_from_the_first_layer_up_e": [-0.15, 0.06, -0.05], "Hirshfeld_moments_from_the_first_layer_up_muB": [0.0, 0.0, 0.0], "top_layer's_d_band_centre_within_-10_to_8_eV_of_the_Fermi_level_eV": -2.47, "work_function_eV": 5.78, "atoms_ang": ["Cu 0.000 0.000 2.000", "Cu 1.259 1.259 3.780", "Cu 0.000 0.000 5.569", "Cu 1.258 1.258 7.356", "Cu -0.001 -0.001 9.140", "Cu 1.257 1.257 10.923", "Cu -0.002 -0.002 12.705", "Cu 1.257 1.257 14.481", "Cu -0.003 -0.003 16.270", "Ir 1.255 1.255 18.244", "Ir 2.514 2.514 20.262", "Ir 3.772 3.772 22.276"]}, "with the buried layer": {"top_atoms_ang": ["Cu 0.000 0.000 12.692", "Cu 1.259 1.259 14.488", "Ir 0.000 0.000 16.464", "Cu 1.259 1.259 18.387"]}}, "run_times": ["r²SCAN+rVV10 relaxation of a bulk metal in the DFT code, 2 runs (1 atoms): 8 to 12 s each on 8 vCPUs (AMD EPYC).", "r²SCAN+rVV10 relaxation of a clean slab (9 atoms): 85 s on 16 vCPUs (AMD EPYC).", "r²SCAN+rVV10 relaxation of whole layers, with the search for lower states, in the DFT code, 4 runs (10 to 12 atoms): 210 to 235 s each on 8 vCPUs (AMD EPYC).", "r²SCAN+rVV10 relaxation of whole layers from a shifted start, with no symmetry, in the DFT code, 8 runs (10 to 12 atoms): 81 to 137 s each on 8 vCPUs (AMD EPYC).", "PBEsol relaxation of a bulk metal in the DFT code, 2 runs (1 atoms): 7 to 8 s each on 8 vCPUs (AMD EPYC).", "PBEsol relaxation of a clean slab (9 atoms): 9 s on 16 vCPUs (AMD EPYC).", "PBEsol relaxation of whole layers, with the search for lower states, in the DFT code, 4 runs (10 to 12 atoms): 54 to 100 s each on 8 vCPUs (AMD EPYC).", "PBEsol relaxation of whole layers from a shifted start, with no symmetry, in the DFT code, 4 runs (10 to 12 atoms): 65 to 182 s each on 8 vCPUs (AMD EPYC, Intel Xeon).", "rev-vdW-DF2 relaxation of a bulk metal in the DFT code, 2 runs (1 atoms): 7 to 8 s each on 8 vCPUs (AMD EPYC).", "rev-vdW-DF2 relaxation of a clean slab (9 atoms): 8 s on 16 vCPUs (AMD EPYC).", "rev-vdW-DF2 relaxation of whole layers, with the search for lower states, in the DFT code, 4 runs (10 to 12 atoms): 60 to 165 s each on 8 vCPUs (AMD EPYC).", "rev-vdW-DF2 relaxation of whole layers from a shifted start, with no symmetry, in the DFT code, 4 runs (10 to 12 atoms): 45 to 136 s each on 8 vCPUs (AMD EPYC).", "RPBE relaxation of a bulk metal in the DFT code, 2 runs (1 atoms): 6 to 9 s each on 8 vCPUs (AMD EPYC).", "RPBE relaxation of a clean slab (9 atoms): 9 s on 16 vCPUs (AMD EPYC).", "RPBE relaxation of whole layers, with the search for lower states, in the DFT code, 4 runs (10 to 12 atoms): 64 to 88 s each on 8 vCPUs (AMD EPYC).", "RPBE relaxation of whole layers from a shifted start, with no symmetry, in the DFT code, 4 runs (10 to 12 atoms): 42 to 57 s each on 8 vCPUs (AMD EPYC).", "r²SCAN+rVV10 single point of a clean slab, with the search for lower states, in the DFT code (9 atoms): 98 s on 16 vCPUs (AMD EPYC).", "r²SCAN+rVV10 states of a free atom in the DFT code (1 atoms): 242 s on 8 vCPUs (AMD EPYC).", "PBEsol single point of a clean slab, with the search for lower states, in the DFT code (9 atoms): 33 s on 16 vCPUs (AMD EPYC).", "PBEsol states of a free atom in the DFT code (1 atoms): 30 s on 8 vCPUs (AMD EPYC).", "rev-vdW-DF2 single point of a clean slab, with the search for lower states, in the DFT code (9 atoms): 34 s on 16 vCPUs (AMD EPYC).", "rev-vdW-DF2 states of a free atom in the DFT code (1 atoms): 164 s on 8 vCPUs (AMD EPYC).", "RPBE single point of a clean slab, with the search for lower states, in the DFT code (9 atoms): 40 s on 16 vCPUs (AMD EPYC).", "RPBE states of a free atom in the DFT code (1 atoms): 49 s on 8 vCPUs (AMD EPYC)."]}